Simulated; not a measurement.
{"property": "segregation of a dopant, solute or vacancy to a planar fault", "host": "MoSi2", "host_structure": "C11b", "fault": "stacking fault on (1 1 0), with a shift of 1/4[1 -1 1]", "guest": "Mn on a site of Mo", "series": ["Guests on sites of Mo at the stacking fault on (1 1 0), with a shift of 1/4[1 -1 1] in C11b MoSi2"], "definition": "A segregation energy is that of the cell with the guest at a site, less that with it at the reference, 12.4 Å from the fault's middle. A negative one means that the fault binds the guest.", "method": "r²SCAN, with plane waves and PAW, in a fixed periodic cell of 132 sites, in which the faults lie 25 Å apart and the guest 9.0 Å from its images. The learned potential PET-MAD, which knows no charge, relaxed 15 starts, with the guest or its neighbours pushed off each site. r²SCAN relaxed every atom, from each ideal site, keeping each start's symmetry. The plane waves faded out smoothly about a cutoff of 480 eV, with Gaussian smearing of 0.2 eV, and energies are taken to zero width. It was relaxed on 3×3×1 k-points, and its energy is on 8×8×2. The DFT code's search for lower electronic states ran on each final structure, on the coarser mesh, and included magnetic ones. PBEsol and RPBE repeated the main sites as single points on r²SCAN's structures, at 360 and 360 eV. The structures were scaled by 0.998 for PBEsol and 1.010 for RPBE, which brings the pure host to that functional's own volume. There is no spin–orbit coupling, and no vibration or temperature. Neighbours are listed out to 3.14 Å, or to 1.22 times the nearest one's distance if that is more.", "known_errors": "These segregation energies haven't been checked against measurements. Wider or longer cells, or denser k-meshes, moved the energies of ten substitutional solutes in nonmagnetic elemental metals by 0.005 eV (5%) on average, and at most by 0.02. Larger cells weren't tried in compounds. A search with three times the starts and no symmetry changed one of 13 cases drawn at random, none of them an interstitial, by over 0.01 eV. That was Ni in TiN, by 0.06, which can leave its site in several directions. A metal's expansion is an estimate, corrected by the finer mesh's stress and a guessed stiffness, and can differ by 0.05 Å from its relaxed structure's.", "doubts": ["Some of these results are doubtful; see the notes after them."], "segregation_energy_on_the_site_nearest_the_fault's_middle_eV": {"r2SCAN": -0.077, "PBEsol": -0.211, "RPBE": -0.178}, "agreement": "The methods agree on the sign. They span 0.134, or 86% of their mean size.", "sites": [{"height_ang": -1.1, "segregation_energy_eV": {"r2SCAN": -0.077, "PBEsol": -0.211, "RPBE": -0.178}, "r2SCAN": {"without_the_guest": {"neighbours_ang": "2 Si at 2.573, 4 Si at 2.595, 2 Si at 2.606, 2 Si at 2.630", "bader_charge_e": 0.14}, "neighbours_ang": "2 Si at 2.527, 2 Si at 2.534, 2 Si at 2.565, 2 Si at 2.577, 2 Si at 2.616, 2 Mo at 3.130", "move_off_the_site_ang": 0.01, "bader_charge_e": 0.12, "segregation_on_the_coarser_mesh_eV": -0.049}}, {"height_ang": -3.35, "segregation_energy_eV": {"r2SCAN": 0.001, "PBEsol": 0.047, "RPBE": 0.022}, "r2SCAN": {"without_the_guest": {"neighbours_ang": "2 Si at 2.596, 2 Si at 2.601, 2 Si at 2.607, 2 Si at 2.612, 2 Si at 2.623", "bader_charge_e": 0.16}, "neighbours_ang": "2 Si at 2.534, 2 Si at 2.553, 2 Si at 2.561, 2 Si at 2.577, 2 Si at 2.601", "move_off_the_site_ang": 0.04, "bader_charge_e": 0.26, "moment_muB": 1.62, "segregation_on_the_coarser_mesh_eV": -0.01}}, {"height_ang": -5.61, "segregation_energy_eV": {"r2SCAN": -0.012}, "r2SCAN": {"without_the_guest": {"neighbours_ang": "2 Si at 2.597, 4 Si at 2.603, 2 Si at 2.609, 2 Si at 2.624", "bader_charge_e": 0.16}, "neighbours_ang": "2 Si at 2.548, 6 Si at 2.557, 2 Si at 2.606", "move_off_the_site_ang": 0.01, "bader_charge_e": 0.24, "moment_muB": 1.52, "segregation_on_the_coarser_mesh_eV": -0.019}}, {"height_ang": -10.15, "segregation_energy_eV": {"r2SCAN": 0.002}, "r2SCAN": {"without_the_guest": {"neighbours_ang": "8 Si at 2.604, 2 Si at 2.622", "bader_charge_e": 0.16}, "neighbours_ang": "4 Si at 2.553, 4 Si at 2.561, 2 Si at 2.603", "move_off_the_site_ang": 0.0, "bader_charge_e": 0.23, "moment_muB": 1.45, "segregation_on_the_coarser_mesh_eV": 0.003}}, {"height_ang": -12.41, "role": "the reference", "stands_at_eV": 0.0, "r2SCAN": {"without_the_guest": {"neighbours_ang": "8 Si at 2.604, 2 Si at 2.622", "bader_charge_e": 0.16}, "neighbours_ang": "4 Si at 2.553, 4 Si at 2.561, 2 Si at 2.603", "move_off_the_site_ang": 0.0, "bader_charge_e": 0.23, "moment_muB": 1.45}}], "relaxation_volume_at_the_reference_from_the_cell's_pressure_r2SCAN_ang3": -4.3, "clean_fault_r2SCAN": {"energy_mJ_per_m2": 323, "expansion_along_the_normal_ang": -0.08, "volume_for_each_site_ang3": 13.32}, "perfect_crystal_r2SCAN": {"space_group": "I4/mmm (139)", "unstrained_cell_to_which_the_indices_refer": {"a_ang": 3.202, "b_ang": 3.202, "c_ang": 7.818, "alpha": 90.0, "beta": 90.0, "gamma": 90.0}, "bulk_modulus_at_fixed_shape_and_sites_GPa": 222}, "structures_r2SCAN": {"about": "The atoms are those nearest the guest, in Å from it, with z along the fault's normal.", "cell_ang": [[9.035, 0.0, 0.0], [4.496, 7.837, 0.0], [-2.259, 0.0, 24.824]], "at_a_height_of_-1.1_ang": ["Mn 0.000 0.000 0.000", "Si 0.009 -1.280 2.179", "Si -0.011 1.279 2.179", "Si 1.095 0.634 -2.196", "Si -1.095 -0.635 -2.195", "Si -2.210 -1.303 0.013", "Si 2.210 1.303 0.013", "Si 0.012 2.576 -0.005", "Si -0.012 -2.577 -0.005", "Si -2.266 1.307 0.004", "Si 2.266 -1.308 0.004", "Mo 2.235 0.006 2.191", "Mo -2.236 -0.007 2.191", "Mo -1.131 1.951 -2.205", "Mo 1.132 -1.952 -2.205", "Si -2.244 2.602 2.215", "Si 2.243 -2.602 2.215", "Si 2.264 2.609 2.220", "Si -2.265 -2.609 2.220", "Si -3.405 0.648 -2.235", "Si 3.405 -0.649 -2.235", "Si -1.134 -3.273 -2.240", "Si 1.134 3.272 -2.240", "Mo 0.000 -0.001 -4.476", "Mo -3.371 -1.950 -2.207", "Mo 3.371 1.949 -2.207", "Mo -0.011 3.900 2.202", "Mo 0.009 -3.901 2.202", "Mo 2.248 3.918 0.008", "Mo -4.517 0.000 0.023"], "at_the_reference": ["Mn 0.000 0.000 0.000", "Si -1.093 -0.634 2.219", "Si -1.094 -0.633 -2.219", "Si 1.094 0.633 2.219", "Si 1.093 0.634 -2.219", "Si -0.022 2.561 0.000", "Si -2.211 1.293 0.000", "Si 2.211 -1.293 0.000", "Si 0.022 -2.561 0.000", "Si -2.252 -1.304 0.000", "Si 2.252 1.304 0.000", "Mo -1.139 1.966 2.269", "Mo -1.139 1.967 -2.269", "Mo 1.139 -1.967 2.269", "Mo 1.139 -1.966 -2.269", "Si -3.398 0.648 2.260", "Si 1.129 3.270 2.260", "Si -1.129 -3.270 -2.260", "Si 3.398 -0.648 -2.260", "Si -3.398 0.649 -2.260", "Si 1.128 3.271 -2.260", "Si -1.128 -3.271 2.260", "Si 3.398 -0.649 2.260", "Mo -3.372 -1.953 2.253", "Mo -3.372 -1.953 -2.253", "Mo 3.372 1.953 2.253", "Mo 3.372 1.953 -2.253", "Mo 2.248 3.918 0.000", "Mo 4.517 0.000 0.000", "Mo 0.000 0.001 -4.518"]}, "notes_on_the_results": {"doubts": ["The guest's moment differs by over 1 μB between sites, so their energies are of unlike magnetic states.", "In PBEsol the largest moments at the main sites are 0.52, 0 and 0.8 μB, unlike r²SCAN's, so its energies are of another magnetic state."]}, "run_times": ["r²SCAN relaxation of the perfect crystal, in the DFT code (3 atoms): 56 s on 8 vCPUs (AMD EPYC).", "a search of a boundary's structures on the learned potential PET-MAD (33 atoms): 34 s on 16 vCPUs (Intel Xeon).", "r²SCAN relaxation of a fault, with single points of it and of the perfect crystal, in the DFT code (33 atoms): 749 s on 16 vCPUs (AMD EPYC).", "a search of a guest's sites and forms on the learned potential PET-MAD (132 atoms): 55 s on 16 vCPUs (AMD EPYC).", "r²SCAN runs of the wide cell without a guest, in the DFT code, 2 runs (132 atoms): 306 to 1,209 s each on 16 vCPUs (AMD EPYC, Intel Xeon).", "r²SCAN relaxation and single point of a guest at one site, in the DFT code, 4 runs (132 atoms): 1,056 to 1,852 s each on 32 vCPUs (AMD EPYC, Intel Xeon).", "r²SCAN relaxation and single point of a guest at one site, in the DFT code (132 atoms): 1,140 s on 16 vCPUs (Intel Xeon).", "PBEsol search for the perfect crystal's volume, in the DFT code (3 atoms): 12 s on 8 vCPUs (AMD EPYC).", "PBEsol single points on r²SCAN's structures, in the DFT code, 2 runs (132 atoms): 494 to 920 s each on 16 vCPUs (AMD EPYC, AMD EPYC 9755).", "PBEsol single points on r²SCAN's structures, in the DFT code (132 atoms): 749 s on 32 vCPUs (AMD EPYC 9755).", "RPBE search for the perfect crystal's volume, in the DFT code (3 atoms): 15 s on 8 vCPUs (AMD EPYC).", "RPBE single points on r²SCAN's structures, in the DFT code, 2 runs (132 atoms): 365 to 1,591 s each on 16 vCPUs (AMD EPYC, Intel Xeon).", "RPBE single points on r²SCAN's structures, in the DFT code (132 atoms): 512 s on 32 vCPUs (AMD EPYC)."]}